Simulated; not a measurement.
{"series": "Adsorption of ZnEt2 on rutile TiO₂(110)", "what_changes": "how the surface is ended", "about": "These values are gathered from the members' own records, and the series may have further members that aren't given here. A pair of members is compared in the methods that have both. The methods disagree on it if two put it in opposite orders, each by more than any stated margin, and it's otherwise too close to tell if one is within that margin. Signs are counted likewise. A percentage is null where the mean size is within the margin. Agreement between methods doesn't show that they're right.", "quantities": [{"quantity": "adsorption energy, in eV", "methods_and_checks": ["Plane-wave PAW DFT, with one adsorbate in a periodic slab's cell. A learned potential proposed the poses, r²SCAN+rVV10 relaxed the best, and the other functionals took its lowest structure, which they relaxed again on metals and left as it was elsewhere, so another form may be lower in them. Each value is for the lowest structure found in which the adsorbate stays whole, counted from the clean slab and the free adsorbate, and is negative for binding. A member that reacted in every start, or in effect in its lowest structure, is missing. Reactions weren't searched for and no barrier was calculated, so a member with no remark on a lower product may be only metastable too. Members can also differ in their cell, as each one's coverage shows, and unlike surfaces in their slab's thickness and in how fully they're ended."], "members": [{"member": "bare rutile TiO₂(110)", "note": "0.9 per nm²; Zn bonded to the surface's O at 2.26 Å; the search also met a lower product of a reaction, at -1.47 eV in r²SCAN+rVV10; its class is unchecked against measurements", "r²SCAN+rVV10": -1.04, "rev-vdW-DF2": -0.76, "RPBE-D3": -0.9, "HSE06-D3": -1.13, "ωB97M-V": -1.02}, {"member": "chlorinated rutile TiO₂(110), with 2.6 terminal Cl and 2.6 bridging Cl per nm²", "note": "0.9 per nm²; C bonded to the surface's Ti at 2.65 Å; the search also met a lower product of a reaction, at -3.07 eV in r²SCAN+rVV10; that product may have a partly filled band, so its energy may depend more than usual on the coverage; its class is unchecked against measurements; its own record has a doubt", "r²SCAN+rVV10": -1.07, "rev-vdW-DF2": -0.83, "RPBE-D3": -0.86, "HSE06-D3": -1.17, "ωB97M-V": -1.03}, {"member": "fluorinated rutile TiO₂(110), with 5.2 terminal F and 5.2 bridging F per nm²", "note": "0.9 per nm²; Zn bonded to the surface's F at 2.02 Å; counted from a metastable form of the clean slab; the search also met a lower product of a reaction, at -2.82 eV in r²SCAN+rVV10; its class is unchecked against measurements; its own record has a doubt", "r²SCAN+rVV10": -1.39, "rev-vdW-DF2": -1.08, "RPBE-D3": -1.02, "HSE06-D3": -1.03}], "agreement": {"margin": 0.05, "all methods": {"on_each_member's_sign": {"agree": 3, "disagree": 0}, "on_each_pair's_order": {"agree": 0, "disagree": 2, "too_close_to_tell": 1}}, "rev-vdW-DF2 against r²SCAN+rVV10": {"on_each_member's_sign": {"agree": 3, "disagree": 0}, "on_each_pair's_order": {"agree": 2, "disagree": 0, "too_close_to_tell": 1}, "mean_difference": 0.277, "mean_absolute_difference_as_percent_of_the_mean_size": 23.7, "mean_absolute_difference_in_changes_between_members_as_percent_of_their_mean_size": 20.0}, "RPBE-D3 against r²SCAN+rVV10": {"on_each_member's_sign": {"agree": 3, "disagree": 0}, "on_each_pair's_order": {"agree": 2, "disagree": 0, "too_close_to_tell": 1}, "mean_difference": 0.24, "mean_absolute_difference_as_percent_of_the_mean_size": 20.6, "mean_absolute_difference_in_changes_between_members_as_percent_of_their_mean_size": 65.7}, "HSE06-D3 against r²SCAN+rVV10": {"on_each_member's_sign": {"agree": 3, "disagree": 0}, "on_each_pair's_order": {"agree": 0, "disagree": 2, "too_close_to_tell": 1}, "mean_difference": 0.0567, "mean_absolute_difference_as_percent_of_the_mean_size": 15.7, "mean_absolute_difference_in_changes_between_members_as_percent_of_their_mean_size": 131.4}, "ωB97M-V against r²SCAN+rVV10": {"on_each_member's_sign": {"agree": 2, "disagree": 0}, "on_each_pair's_order": {"agree": 0, "disagree": 0, "too_close_to_tell": 1}, "mean_difference": 0.03, "mean_absolute_difference_as_percent_of_the_mean_size": 2.8, "mean_absolute_difference_in_changes_between_members_as_percent_of_their_mean_size": null}}}]}